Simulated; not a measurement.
{"material": "Pm-3m CsPbCl₃(110) on Pm-3m RbHgF₃(110)", "family": "junctions of semiconductors and insulators", "design": {"substrate": "RbHgF3", "film": "CsPbCl3", "fit": 1}, "method": "One abrupt interface between two stoichiometric slabs in vacuum, at 0 K, with the film strained to the substrate. Indices are on the axes of each space group's standard setting. Each crystal was relaxed beforehand in r²SCAN+rVV10 in VASP. The learned potential PET-MAD ranked its faces and endings, and with D3 chose the arrangement, and but for magnetic metals and some other magnets set the film's thinning and inner displacements and each slab's far face, which DFT holds as they are. r²SCAN+rVV10 in our DFT code (PAW, 480 eV, dipole correction) relaxed up to 6 Å on each side of the interface, and the same atoms of each slab alone, for up to three pairs of endings. The values are those of the pair with the highest work of separation less the cost of its two cuts, which is the potential's less what the bare slabs gain in DFT. Band edges are those of the unstrained bulk crystals in HSE06, plus any spin–orbit shift, lined up by the atoms' potentials in each slab's middle, and followed to the interface along any field there. The spin–orbit shifts of CsPbCl₃ are HSE06's own, on that build. They're how far the whole zone's edges move, against the mean potential, when the coupling is turned on. The spin–orbit shifts of RbHgF₃ are from r²SCAN in VASP.", "check_against_measurements": {"summary": "The valence offsets were compared with published measurements on 103 pairs, whatever face was measured, and the conduction offsets on 40, many of them derived from measured gaps. They were 0.91 and 0.93 eV off (root mean square). Half of the valence offsets were within 0.38 eV, but 19 missed by over 1 eV, and the worst by 3.9 eV. Sorted afterwards, those with a face that is said to be made neutral by a partly filled plane, or with a warning of a field, did no better than predicting no change, and those with a gap of over 6 eV were about 1.2 eV off. The work and the dipole are unchecked. About a fifth of the library was added after this comparison: most of its magnets, ordered alloys and semimetals, every crystal of over 24 atoms, and those with Pr, Nd or a noble gas.", "properties": {"valence offset": {"bar": "missed, with a mean error in a change of 0.92 eV, against a bar of 0.35 and 1.76 for predicting no change", "least_change_taken_as_resolved": "0.95 eV"}, "conduction offset": {"bar": "missed, with a mean error in a change of 0.70 eV, against a bar of 0.35 and 1.42 for predicting no change", "least_change_taken_as_resolved": "0.95 eV"}}}, "warnings": ["Nothing tests how far the two crystals would react in time, or whether this interface could be grown. Other faces, endings or oxygen contents can give very different values."], "caution": "Some of these results are doubtful; see the notes after them.", "substrate": {"formula": "RbHgF3", "space_group": "Pm-3m", "lattice_lengths_A": [4.53, 4.53, 4.53], "face": "(110)", "cells_in_the_ending": 1, "outer_planes_before_relaxing": "F, RbHgF at 1.6 Å (the cut goes through a plane of F₂, and leaves it partly filled, with F)", "on_the_relaxed_bare_face": "each element's outermost atom lies at a depth of 0.0 Å for F, 0.7 Å for Hg and 1.3 Å for Rb", "hse06_gap_eV": 2.22, "r2scan_rvv10_gap_without_spin_orbit_coupling_eV": 1.08, "spin_orbit_coupling_included": true, "bare_ionisation_energy_eV": 6.89, "bare_electron_affinity_eV": 4.66}, "film": {"formula": "CsPbCl3", "space_group": "Pm-3m", "lattice_lengths_A": [5.625, 5.625, 5.625], "face": "(110)", "cells_in_the_ending": 1, "outer_planes_before_relaxing": "Cl, CsPbCl at 2.0 Å (the cut goes through a plane of Cl₂, and leaves it partly filled, with Cl)", "on_the_relaxed_bare_face": "each element's outermost atom lies at a depth of 0.0 Å for Cl, 1.1 Å for Pb and 1.7 Å for Cs", "note": "The lattice lengths are the unstrained crystal's, and the bare levels the strained film's.", "hse06_gap_eV": 1.34, "r2scan_rvv10_gap_without_spin_orbit_coupling_eV": 2.31, "spin_orbit_coupling_included": true, "bare_ionisation_energy_eV": 5.41, "bare_electron_affinity_eV": 4.07}, "fit": "2 cells of CsPbCl₃(110) on 3 of RbHgF₃(110), with [1-10] along [1-11], in 87.0 Å² and 155 atoms; the film is strained by −1.4% and −1.4% in the plane and +1.5% along its normal", "values": {"valence_offset_eV": 1.28, "conduction_offset_eV": 0.4, "work_of_separation_J_per_m2": 0.55, "shortest_distance_across_A": 2.32, "interface_dipole_eV": -0.19, "alignment": "staggered (type II), with the lower conduction edge in RbHgF₃ and the higher valence edge in CsPbCl₃"}, "standard_errors": {}, "definitions": {"valence_offset_eV": "The film's valence edge less the substrate's.", "conduction_offset_eV": "The film's conduction edge less the substrate's.", "work_of_separation_J_per_m2": "The energy to part the interface into two relaxed slabs, with the film still strained.", "shortest_distance_across_A": "The shortest distance between an atom of the substrate and one of the film.", "interface_dipole_eV": "How far joining raises the film's levels against the substrate's, from where a common vacuum level puts them."}, "search": ["the learned potential PET-MAD, with D3's dispersion, relaxed 32 placings, and has a work of separation of 0.55 J/m² for this one", "RbHgF₃ ends, before relaxing and in one cell of its face, in F, RbHgF at 1.6 Å (the cut goes through a plane of F₂, and leaves it partly filled, with F)", "CsPbCl₃ ends, before relaxing and in one cell of its face, in Cl, CsPbCl at 2.0 Å (the cut goes through a plane of Cl₂, and leaves it partly filled, with Cl)"], "other_endings": [], "bonding": "shortest distance across 2.32 Å (Pb–F, the film's atom first); contacts within 1.17 times their covalent radii and 0.7 Å of both atoms' shortest: Pb–F 2.3 per nm² at 2.32–2.37 Å, Cl–Hg 2.3 per nm² at 2.48–2.56 Å, Cs–F 1.1 per nm² at 2.85 Å", "structure": {"cell_A": [[4.53, 6.406, 0.0], [-9.059, 6.406, 0.0], [0.0, 0.0, 56.0]], "symbols": "F Rb Hg F F F Rb Hg F F F Rb Hg F F F Rb Hg F F F Rb Hg F F F Rb Hg F F F Rb Hg F F F Rb Hg F F F Rb Hg F F F Rb Hg F F F Rb Hg F F F Rb Hg F F F Rb Hg F F F Rb Hg F F F Rb Hg F F F Rb Hg F F F Rb Hg F F F Rb Hg F F F Rb Hg F F F Rb Hg F F F Rb Hg F F Cl Cs Pb Cl Cl Cl Cs Pb Cl Cl Cl Cs Pb Cl Cl Cl Cs Pb Cl Cl Cl Cs Pb Cl Cl Cl Cs Pb Cl Cl Cl Cs Pb Cl Cl Cl Cs Pb Cl Cl Cl Cs Pb Cl Cl Cl Cs Pb Cl Cl", "substrate_atoms": 105, "positions_from_the_learned_potential_A": [[-2.27, 11.1, 7.41], [-4.53, 5.85, 8.67], [-2.26, 9.37, 8.55], [-4.53, 9.27, 9.05], [-2.26, 7.43, 9.44], [-2.28, 10.94, 10.41], [-4.54, 9.68, 11.84], [-2.26, 6.44, 11.59], [-4.53, 6.58, 11.72], [-2.26, 11.21, 13.24], [-2.26, 8.01, 13.24], [-4.53, 6.41, 14.84], [-2.26, 9.61, 14.84], [-4.53, 9.61, 14.84], [-2.26, 8.01, 16.44], [-2.26, 11.21, 16.44], [-4.53, 9.61, 18.04], [-2.26, 6.41, 18.04], [-4.53, 6.41, 18.04], [-2.26, 11.21, 19.64], [-2.26, 8.01, 19.64], [-4.53, 6.41, 21.25], [-2.26, 9.61, 21.25], [-4.53, 9.61, 21.25], [-2.26, 8.01, 22.85], [-2.26, 11.21, 22.85], [-4.62, 9.67, 24.32], [-2.25, 6.42, 24.48], [-4.49, 6.54, 24.46], [-2.49, 11.23, 25.99], [-1.99, 7.63, 26.49], [-4.47, 6.35, 27.31], [-2.3, 9.59, 27.6], [-4.42, 9.19, 27.13], [-6.27, 7.59, 29.02], [2.26, 4.7, 7.41], [-4.53, 12.25, 8.67], [-6.79, 9.37, 8.55], [0.0, 2.86, 9.05], [-6.79, 7.43, 9.44], [2.25, 4.53, 10.41], [-0.01, 3.27, 11.84], [-6.79, 6.44, 11.59], [0.0, 0.18, 11.72], [2.26, 4.8, 13.24], [-6.79, 8.01, 13.24], [0.0, 0.0, 14.84], [2.26, 3.2, 14.84], [0.0, 3.2, 14.84], [-6.79, 8.01, 16.44], [2.26, 4.8, 16.44], [0.0, 3.2, 18.04], [-6.79, 6.41, 18.04], [0.0, 0.0, 18.04], [2.26, 4.8, 19.64], [-6.79, 8.01, 19.64], [0.0, 0.0, 21.25], [2.26, 3.2, 21.25], [0.0, 3.2, 21.25], [-6.79, 8.01, 22.85], [2.26, 4.8, 22.85], [0.02, 3.18, 24.38], [-6.79, 6.42, 24.43], [-0.02, 0.16, 24.38], [2.26, 4.6, 25.85], [-6.93, 7.93, 26.15], [4.46, 6.41, 27.36], [-6.74, 9.49, 27.69], [-0.1, 2.96, 27.52], [2.41, 4.88, 28.84], [-2.27, 4.7, 7.41], [0.0, 5.85, 8.67], [-2.26, 2.96, 8.55], [0.0, 9.27, 9.05], [2.27, 7.43, 9.44], [-2.28, 4.53, 10.41], [-4.54, 3.27, 11.84], [2.27, 6.44, 11.59], [0.0, 6.58, 11.72], [-2.26, 4.8, 13.24], [-2.26, 1.6, 13.24], [0.0, 6.41, 14.84], [-2.26, 3.2, 14.84], [0.0, 9.61, 14.84], [-2.26, 1.6, 16.44], [-2.26, 4.8, 16.44], [0.0, 9.61, 18.04], [2.26, 6.41, 18.04], [0.0, 6.41, 18.04], [-2.26, 4.8, 19.64], [-2.26, 1.6, 19.64], [0.0, 6.41, 21.25], [-2.26, 3.2, 21.25], [0.0, 9.61, 21.25], [-2.26, 1.6, 22.85], [-2.26, 4.8, 22.85], [0.08, 9.54, 24.37], [2.25, 6.39, 24.44], [-0.02, 6.41, 24.33], [-2.26, 4.58, 25.91], [2.06, 7.78, 26.22], [0.11, 5.94, 27.37], [-2.37, 3.14, 27.67], [-4.67, 3.54, 27.33], [-1.88, 4.97, 29.14], [1.28, 7.75, 48.59], [2.84, 5.15, 46.92], [-1.84, 3.33, 47.49], [0.53, 1.88, 47.01], [-0.47, 5.26, 45.48], [-2.58, 2.28, 45.12], [0.61, 1.99, 43.36], [0.61, 6.79, 43.36], [2.87, 5.19, 43.36], [-2.79, 1.99, 41.34], [-0.52, 5.19, 41.34], [2.87, 5.19, 39.32], [-1.66, 3.59, 39.32], [0.61, 1.99, 39.32], [-0.52, 5.19, 37.3], [-2.79, 1.99, 37.3], [0.61, 1.99, 35.28], [0.61, 6.79, 35.28], [2.87, 5.19, 35.28], [-2.67, 2.24, 33.55], [-0.31, 5.4, 33.02], [2.97, 5.35, 31.59], [-1.69, 3.74, 31.09], [0.51, 1.81, 31.65], [1.4, 8.08, 29.71], [-3.25, 10.95, 48.59], [-1.68, 8.36, 46.92], [-6.37, 6.54, 47.49], [-4.0, 5.09, 47.01], [-5.0, 8.46, 45.48], [-7.11, 5.49, 45.12], [-3.92, 5.19, 43.36], [-3.92, 10.0, 43.36], [-1.66, 8.4, 43.36], [-7.32, 5.19, 41.34], [-5.05, 8.4, 41.34], [-1.66, 8.4, 39.32], [-6.19, 6.79, 39.32], [-3.92, 5.19, 39.32], [-5.05, 8.4, 37.3], [-7.32, 5.19, 37.3], [-3.92, 5.19, 35.28], [-3.92, 10.0, 35.28], [-1.66, 8.4, 35.28], [-7.12, 5.41, 33.64], [-4.9, 8.66, 32.94], [-1.46, 8.5, 31.77], [-6.27, 6.8, 31.15], [-3.91, 5.17, 31.79], [-2.93, 10.85, 29.76]], "relaxed_positions_A": [[-2.27, 11.1, 7.41], [-4.53, 5.85, 8.67], [-2.26, 9.37, 8.55], [-4.53, 9.27, 9.05], [-2.26, 7.43, 9.44], [-2.28, 10.94, 10.41], [-4.54, 9.68, 11.84], [-2.26, 6.44, 11.59], [-4.53, 6.58, 11.72], [-2.26, 11.21, 13.24], [-2.26, 8.01, 13.24], [-4.53, 6.41, 14.84], [-2.26, 9.61, 14.84], [-4.53, 9.61, 14.84], [-2.26, 8.01, 16.44], [-2.26, 11.21, 16.44], [-4.53, 9.61, 18.04], [-2.26, 6.41, 18.04], [-4.53, 6.41, 18.04], [-2.26, 11.21, 19.64], [-2.26, 8.01, 19.64], [-4.53, 6.41, 21.25], [-2.26, 9.61, 21.25], [-4.53, 9.61, 21.25], [-2.26, 8.01, 22.85], [-2.26, 11.21, 22.85], [-4.63, 9.67, 24.33], [-2.24, 6.42, 24.48], [-4.48, 6.48, 24.45], [-2.6, 11.21, 25.97], [-1.96, 7.69, 26.43], [-4.4, 6.32, 27.33], [-2.29, 9.59, 27.58], [-4.45, 9.11, 27.07], [-6.41, 7.52, 28.84], [2.26, 4.7, 7.41], [-4.53, 12.25, 8.67], [-6.79, 9.37, 8.55], [0.0, 2.86, 9.05], [-6.79, 7.43, 9.44], [2.25, 4.53, 10.41], [-0.01, 3.27, 11.84], [-6.79, 6.44, 11.59], [0.0, 0.18, 11.72], [2.26, 4.8, 13.24], [-6.79, 8.01, 13.24], [0.0, 0.0, 14.84], [2.26, 3.2, 14.84], [0.0, 3.2, 14.84], [-6.79, 8.01, 16.44], [2.26, 4.8, 16.44], [0.0, 3.2, 18.04], [-6.79, 6.41, 18.04], [0.0, 0.0, 18.04], [2.26, 4.8, 19.64], [-6.79, 8.01, 19.64], [0.0, 0.0, 21.25], [2.26, 3.2, 21.25], [0.0, 3.2, 21.25], [-6.79, 8.01, 22.85], [2.26, 4.8, 22.85], [0.04, 3.14, 24.41], [-6.79, 6.41, 24.44], [-0.01, 0.12, 24.28], [2.26, 4.6, 25.83], [-7.0, 8.0, 26.02], [4.47, 6.48, 27.36], [-6.72, 9.49, 27.68], [-0.09, 3.01, 27.5], [2.42, 4.92, 28.78], [-2.27, 4.7, 7.41], [0.0, 5.85, 8.67], [-2.26, 2.96, 8.55], [0.0, 9.27, 9.05], [2.27, 7.43, 9.44], [-2.28, 4.53, 10.41], [-4.54, 3.27, 11.84], [2.27, 6.44, 11.59], [0.0, 6.58, 11.72], [-2.26, 4.8, 13.24], [-2.26, 1.6, 13.24], [0.0, 6.41, 14.84], [-2.26, 3.2, 14.84], [0.0, 9.61, 14.84], [-2.26, 1.6, 16.44], [-2.26, 4.8, 16.44], [0.0, 9.61, 18.04], [2.26, 6.41, 18.04], [0.0, 6.41, 18.04], [-2.26, 4.8, 19.64], [-2.26, 1.6, 19.64], [0.0, 6.41, 21.25], [-2.26, 3.2, 21.25], [0.0, 9.61, 21.25], [-2.26, 1.6, 22.85], [-2.26, 4.8, 22.85], [0.11, 9.55, 24.32], [2.26, 6.38, 24.44], [-0.02, 6.46, 24.28], [-2.16, 4.59, 25.87], [2.12, 7.82, 26.16], [0.13, 5.94, 27.32], [-2.39, 3.16, 27.64], [-4.66, 3.56, 27.12], [-1.98, 5.05, 29.0], [1.25, 7.79, 48.47], [2.81, 5.19, 46.8], [-1.88, 3.38, 47.37], [0.5, 1.93, 46.89], [-0.51, 5.3, 45.36], [-2.61, 2.32, 45.0], [0.57, 2.03, 43.24], [0.57, 6.84, 43.24], [2.84, 5.23, 43.24], [-2.82, 2.03, 41.23], [-0.56, 5.23, 41.23], [2.84, 5.23, 39.21], [-1.69, 3.63, 39.21], [0.57, 2.03, 39.21], [-0.56, 5.23, 37.19], [-2.82, 2.03, 37.19], [0.57, 2.03, 35.17], [0.57, 6.84, 35.17], [2.84, 5.23, 35.17], [-2.67, 2.26, 33.37], [-0.35, 5.44, 32.86], [2.95, 5.41, 31.53], [-1.73, 3.81, 31.0], [0.52, 1.92, 31.43], [1.31, 8.12, 29.57], [-3.28, 10.99, 48.47], [-1.72, 8.4, 46.8], [-6.41, 6.58, 47.37], [-4.03, 5.13, 46.89], [-5.04, 8.5, 45.36], [-7.14, 5.53, 45.0], [-3.96, 5.23, 43.24], [-3.96, 10.04, 43.24], [-1.69, 8.44, 43.24], [-7.35, 5.23, 41.23], [-5.09, 8.44, 41.23], [-1.69, 8.44, 39.21], [-6.22, 6.84, 39.21], [-3.96, 5.23, 39.21], [-5.09, 8.44, 37.19], [-7.35, 5.23, 37.19], [-3.96, 5.23, 35.17], [-3.96, 10.04, 35.17], [-1.69, 8.44, 35.17], [-7.21, 5.45, 33.42], [-4.95, 8.68, 32.78], [-1.46, 8.58, 31.74], [-6.3, 6.86, 31.06], [-3.94, 5.22, 31.66], [-2.99, 10.78, 29.64]], "largest_force_eV_per_A": 0.079}, "notes_on_the_results": {"warnings": ["RbHgF₃'s bare levels, and so the dipole, are those of its partly filled plane, and may be far from a real surface's. So may the line-up, where the crystals hardly bond.", "CsPbCl₃'s bare levels, and so the dipole, are those of its partly filled plane, and may be far from a real surface's. So may the line-up, where the crystals hardly bond.", "The joined cell has rearranged, moving an atom of F in RbHgF₃ by 2.8 Å, and another search could end elsewhere.", "Alone, the slab of RbHgF₃ has rearranged, moving an atom of F by 2.4 Å. Its bare levels are that slab's, and the work is measured against it.", "In the joined cell, through much of the slab of CsPbCl₃, some distances between neighbours have changed by about 0.3 Å beyond any strain, so it may no longer have the structure that is named.", "The comparison with measurements had no search of the whole zone, and took every spin–orbit shift from r²SCAN, so it doesn't test how the edges of CsPbCl₃ are found here."]}, "run_times": ["structure search with the learned potential PET-MAD and D3 (155 atoms): 547 s on 16 vCPUs (AMD EPYC).", "r²SCAN+rVV10 potentials and edges of a bulk crystal in our DFT code, 2 runs (5 atoms): 4 to 5 s each on 16 vCPUs (AMD EPYC).", "HSE06 band edges of a bulk crystal in our DFT code, 2 runs (5 atoms): 5 to 9 s each on 16 vCPUs (AMD EPYC).", "r²SCAN+rVV10 relaxation of a slab in our DFT code, 3 runs (50 to 155 atoms): 74 to 922 s each on 16 vCPUs (Intel Xeon).", "r²SCAN+rVV10 single point of a slab in our DFT code, 3 runs (50 to 155 atoms): 43 to 214 s each on 16 vCPUs (Intel Xeon).", "HSE06 band edges of RbHgF₃, at listed points and over the zone, in our DFT code (5 atoms): 12 s on 16 vCPUs (Intel Xeon).", "HSE06 band edges of CsPbCl₃, at listed points and over the zone, in our DFT code (5 atoms): 10 s on 16 vCPUs (AMD EPYC).", "HSE06 band edges of CsPbCl₃ over the zone, without and with spin–orbit coupling, each started from r²SCAN, in our DFT code (5 atoms): 109 s on 16 vCPUs (Intel Xeon)."]}